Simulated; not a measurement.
{"formula": "Ag3Ga", "space_group": "Pmmn", "property": "Bader charges", "method": {"name": "r²SCAN, with Bader's analysis of the density", "program": "our DFT code", "known_error": "In our tests on over 100 crystals, our DFT code's and VASP's mean charges of an element differed by 0.01 e in the median, and by about 0.3 e at most, in perchlorates, where our DFT code's match a calculation with all the electrons."}, "notes": ["A Bader charge is not an oxidation state: in a salt it's usually smaller, and in an alloy it also counts how the atoms share the space.", "Our own script averages the atoms' charges, and gives any maximum of the density on a bond between two like atoms of a non-metal or metalloid to those atoms.", "Electrons between the atoms, as in an electride, count as an atom's unless the density has a maximum there."], "caution": "The crystal's structure or ground state is in some doubt; see the notes after the results.", "structure": {"origin_choice": 2, "cell": {"a": 4.669, "b": 5.772, "c": 5.019}, "sites": [["Ag", "2a", 0.25, 0.25, 0.1567], ["Ag", "4e", 0.25, 0.0009, 0.6661], ["Ga", "2b", 0.25, 0.75, 0.1756]], "relaxed_in": "r²SCAN", "starting_structure": "a guess, made by putting other elements into a known structure and scaling its cell"}, "values": {"mean_charges_e": {"Ag": -0.09, "Ga": 0.26}, "mean_basin_volumes_Å3": {"Ag": 17.4, "Ga": 15.5}}, "ground_state": {"method": "r²SCAN", "program": "our DFT code", "energy_above_hull_meV_per_atom": 24, "magnetic_order": "none"}, "notes_on_the_results": {"notes": ["The remaining notes are on the crystal's structure and ground state.", "Another structure of this formula, one built by analogy with a form of Ag₃Al, in space group R3, lies 24 meV per atom below the crystal."]}, "run_times": {"this_property": ["Our DFT code, r²SCAN single point with Bader charges (8 atoms, 672 k-points): 38 s on 4 vCPUs (Intel Xeon)."]}}